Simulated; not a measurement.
{"material": "I4₁/amd HfSiO₄(100) on P4₂/mnm MgH₂(110)", "family": "junctions of semiconductors and insulators", "design": {"substrate": "MgH2", "film": "HfSiO4", "fit": 1}, "method": "One abrupt interface between two stoichiometric slabs in vacuum, at 0 K, with the film strained to the substrate. Each crystal was relaxed beforehand in r²SCAN+rVV10 in VASP. The learned potential PET-MAD ranked its faces and endings, and with D3 chose the arrangement, and but for a ferromagnet set the film's thinning and inner displacements and each slab's far face, which DFT holds as they are. r²SCAN+rVV10 in our DFT code (PAW, 480 eV, dipole correction) relaxed up to 6 Å on each side of the interface, and the same atoms of each slab alone, for up to three pairs of endings. The values are those of the pair with the highest work of separation less what its two cuts cost in the potential. Band edges are those of the unstrained bulk crystals in HSE06, plus any spin–orbit shift from r²SCAN in VASP, lined up by the atoms' potentials in each slab's middle, and followed to the interface along any field there.", "check_against_measurements": {"summary": "The valence offsets were compared with published measurements on 103 pairs, whatever face was measured, and the conduction offsets on 40, many of them derived from measured gaps. They were 0.91 and 0.93 eV off (root mean square). Half of the valence offsets were within 0.38 eV, but 19 missed by over 1 eV, and the worst by 3.9 eV. Sorted afterwards, those with a face that is said to be made neutral by a partly filled plane, or with a warning of a field, did no better than predicting no change, and those with a gap of over 6 eV were about 1.2 eV off. The work and the dipole are unchecked. About a fifth of the library was added after this comparison: most of its magnets, ordered alloys and semimetals, every crystal of over 24 atoms, and those with Pr, Nd or a noble gas.", "properties": {"valence offset": {"bar": "missed, with a mean error in a change of 0.92 eV, against a bar of 0.35 and 1.76 for predicting no change", "least_change_taken_as_resolved": "0.95 eV"}, "conduction offset": {"bar": "missed, with a mean error in a change of 0.70 eV, against a bar of 0.35 and 1.42 for predicting no change", "least_change_taken_as_resolved": "0.95 eV"}}}, "warnings": ["Nothing tests whether the two crystals would react, or whether this interface could be grown. Other faces, endings or oxygen contents can give very different values."], "substrate": {"formula": "MgH2", "space_group": "P4_2/mnm", "lattice_lengths_A": [4.468, 4.468, 2.988], "face": "(110)", "cells_in_the_ending": 1, "outer_planes_before_relaxing": "H, Mg₂H₂ at 1.2 Å, H at 2.5 Å", "hse06_gap_eV": 4.88, "spin_orbit_coupling_included": false, "bare_ionisation_energy_eV": 7.17, "bare_electron_affinity_eV": 2.29}, "film": {"formula": "HfSiO4", "space_group": "I4_1/amd", "lattice_lengths_A": [6.557, 6.557, 5.963], "face": "(100)", "cells_in_the_ending": 1, "outer_planes_before_relaxing": "O₂, Hf₂Si₂O₄ at 1.2 Å, O₂ at 2.4 Å", "hse06_gap_eV": 7.29, "spin_orbit_coupling_included": true, "bare_ionisation_energy_eV": 9.25, "bare_electron_affinity_eV": 1.96}, "fit": "1 cell of HfSiO₄(100) on 2 of MgH₂(110), with [001] along [001], in 37.8 Å² and 144 atoms; the film is strained by +0.2% and −3.6% in the plane and +0.8% along its normal", "values": {"valence_offset_eV": -2.19, "conduction_offset_eV": 0.22, "work_of_separation_J_per_m2": 1.0, "shortest_distance_across_A": 1.97, "interface_dipole_eV": -0.12, "alignment": "straddling (type I), with the lower conduction edge in MgH₂ and the higher valence edge in MgH₂"}, "standard_errors": {}, "definitions": {"valence_offset_eV": "The film's valence edge less the substrate's.", "conduction_offset_eV": "The film's conduction edge less the substrate's.", "work_of_separation_J_per_m2": "The energy to part the interface into two relaxed slabs, with the film still strained.", "shortest_distance_across_A": "The shortest distance between an atom of the substrate and one of the film.", "interface_dipole_eV": "How far joining raises the film's levels against the substrate's, from where a common vacuum level puts them."}, "search": ["the learned potential PET-MAD, with D3's dispersion, relaxed 32 placings, and has a work of separation of 1.07 J/m² for this one", "MgH₂ ends, before relaxing and in one cell of its face, in H, Mg₂H₂ at 1.2 Å, H at 2.5 Å", "HfSiO₄ ends, before relaxing and in one cell of its face, in O₂, Hf₂Si₂O₄ at 1.2 Å, O₂ at 2.4 Å"], "other_endings": [], "bonding": "shortest distance across 1.97 Å (Hf–H, the film's atom first); contacts within 1.17 times their covalent radii and 0.7 Å of both atoms' shortest: Hf–H 2.6 per nm² at 1.97 Å, O–Mg 5.3 per nm² at 2.02–2.05 Å", "structure": {"cell_A": [[5.975, 0.0, 0.0], [0.0, 6.318, 0.0], [0.0, 0.0, 51.84]], "symbols": "H Mg Mg H H H H Mg Mg H H H H Mg Mg H H H H Mg Mg H H H H Mg Mg H H H H Mg Mg H H H H Mg Mg H H H H Mg Mg H H H H Mg Mg H H H H Mg Mg H H H H Mg Mg H H H H Mg Mg H H H O O Hf Hf Si Si O O O O O O O O Hf Hf Si Si O O O O O O O O Hf Hf Si Si O O O O O O O O Hf Hf Si Si O O O O O O O O Hf Hf Si Si O O O O O O O O Hf Hf Si Si O O O O O O", "substrate_atoms": 72, "positions_from_the_learned_potential_A": [[0.01, 6.31, 6.8], [0.0, 3.15, 8.25], [1.5, 6.31, 7.89], [1.5, 1.96, 8.03], [1.5, 4.33, 8.01], [0.0, 6.31, 9.31], [0.0, 3.16, 10.1], [0.0, 6.31, 11.23], [1.49, 3.15, 11.33], [1.49, 5.07, 11.3], [1.49, 1.24, 11.29], [0.0, 3.16, 12.51], [0.0, 0.0, 13.2], [0.0, 3.16, 14.44], [1.49, 0.0, 14.44], [1.49, 1.93, 14.44], [1.49, 4.39, 14.44], [0.0, 0.0, 15.67], [0.0, 3.16, 16.36], [0.0, 0.0, 17.59], [1.49, 3.16, 17.59], [1.49, 5.08, 17.59], [1.49, 1.23, 17.59], [0.0, 3.16, 18.83], [0.0, 0.0, 19.52], [5.97, 3.17, 20.77], [1.47, 0.0, 20.77], [1.52, 1.92, 20.79], [1.49, 4.39, 20.7], [5.94, 0.0, 22.04], [5.94, 3.26, 22.62], [5.94, 0.26, 24.09], [1.51, 3.02, 23.78], [1.43, 5.03, 24.16], [1.7, 1.06, 23.6], [0.18, 2.21, 24.65], [3.0, 6.31, 6.8], [2.99, 3.15, 8.25], [4.49, 6.31, 7.89], [4.49, 1.96, 8.03], [4.48, 4.33, 8.01], [2.99, 6.31, 9.31], [2.99, 3.16, 10.1], [2.99, 6.31, 11.23], [4.48, 3.15, 11.33], [4.48, 5.07, 11.3], [4.48, 1.24, 11.29], [2.99, 3.16, 12.51], [2.99, 0.0, 13.2], [2.99, 3.16, 14.44], [4.48, 0.0, 14.44], [4.48, 1.93, 14.44], [4.48, 4.39, 14.44], [2.99, 0.0, 15.67], [2.99, 3.16, 16.36], [2.99, 0.0, 17.59], [4.48, 3.16, 17.59], [4.48, 5.08, 17.59], [4.48, 1.23, 17.59], [2.99, 3.16, 18.83], [2.99, 0.0, 19.52], [3.01, 3.19, 20.78], [4.5, 6.31, 20.74], [4.46, 1.91, 20.76], [4.49, 4.39, 20.65], [3.0, 6.1, 21.84], [3.06, 3.27, 22.74], [2.99, 6.07, 23.65], [4.56, 3.07, 24.18], [4.5, 5.02, 23.99], [4.23, 1.17, 23.87], [2.61, 3.08, 25.36], [1.68, 0.07, 45.04], [2.69, 3.23, 45.04], [4.38, 3.23, 43.79], [5.97, 0.07, 43.79], [2.87, 0.07, 43.98], [1.5, 3.22, 43.98], [4.04, 1.22, 43.99], [0.33, 2.08, 43.99], [4.04, 5.24, 43.99], [0.33, 4.37, 43.99], [2.45, 3.22, 42.62], [1.92, 0.07, 42.62], [4.82, 3.22, 41.77], [5.53, 0.07, 41.77], [1.48, 0.07, 40.56], [2.89, 3.23, 40.56], [5.88, 3.23, 40.55], [4.47, 0.07, 40.54], [1.0, 4.41, 40.54], [3.37, 5.21, 40.54], [1.0, 2.05, 40.54], [3.37, 1.25, 40.54], [5.51, 0.07, 39.33], [4.84, 3.23, 39.33], [1.85, 0.07, 38.47], [2.52, 3.23, 38.47], [4.45, 3.23, 37.25], [5.9, 0.07, 37.25], [2.9, 0.07, 37.25], [1.47, 3.23, 37.25], [4.01, 1.24, 37.25], [0.36, 2.06, 37.25], [4.01, 5.22, 37.25], [0.36, 4.4, 37.25], [2.52, 3.23, 36.02], [1.85, 0.07, 36.02], [4.84, 3.23, 35.17], [5.51, 0.07, 35.17], [1.46, 0.07, 33.94], [2.91, 3.23, 33.94], [5.89, 3.23, 33.94], [4.46, 0.07, 33.94], [1.02, 4.4, 33.94], [3.35, 5.22, 33.94], [1.02, 2.06, 33.94], [3.35, 1.24, 33.94], [5.51, 0.07, 32.72], [4.84, 3.23, 32.72], [1.85, 0.07, 31.86], [2.52, 3.23, 31.86], [4.47, 3.23, 30.65], [5.89, 0.07, 30.66], [2.91, 0.07, 30.67], [1.49, 3.22, 30.63], [4.0, 1.24, 30.64], [0.39, 2.04, 30.62], [4.01, 5.21, 30.65], [0.39, 4.4, 30.63], [2.53, 3.23, 29.4], [1.87, 0.06, 29.43], [4.88, 3.24, 28.57], [5.48, 0.05, 28.55], [1.47, 0.07, 27.46], [2.97, 3.23, 27.32], [5.91, 3.23, 27.3], [4.53, 0.07, 27.22], [1.07, 4.4, 27.28], [3.36, 5.25, 27.17], [1.05, 2.05, 27.33], [3.38, 1.22, 27.22], [5.7, 0.07, 26.11], [4.79, 3.28, 26.16]], "relaxed_positions_A": [[0.01, 6.31, 6.8], [0.0, 3.15, 8.25], [1.5, 6.31, 7.89], [1.5, 1.96, 8.03], [1.5, 4.33, 8.01], [0.0, 6.31, 9.31], [0.0, 3.16, 10.1], [0.0, 6.31, 11.23], [1.49, 3.15, 11.33], [1.49, 5.07, 11.3], [1.49, 1.24, 11.29], [0.0, 3.16, 12.51], [0.0, 0.0, 13.2], [0.0, 3.16, 14.44], [1.49, 0.0, 14.44], [1.49, 1.93, 14.44], [1.49, 4.39, 14.44], [0.0, 0.0, 15.67], [0.0, 3.16, 16.36], [0.0, 0.0, 17.59], [1.49, 3.16, 17.59], [1.49, 5.08, 17.59], [1.49, 1.23, 17.59], [0.0, 3.16, 18.83], [0.0, 0.0, 19.52], [5.97, 3.17, 20.77], [1.48, 0.01, 20.75], [1.52, 1.93, 20.81], [1.5, 4.4, 20.74], [5.96, 0.02, 22.08], [5.95, 3.25, 22.64], [5.93, 0.25, 24.13], [1.5, 3.01, 23.8], [1.44, 5.02, 24.23], [1.72, 1.06, 23.78], [0.17, 2.22, 24.71], [3.0, 6.31, 6.8], [2.99, 3.15, 8.25], [4.49, 6.31, 7.89], [4.49, 1.96, 8.03], [4.48, 4.33, 8.01], [2.99, 6.31, 9.31], [2.99, 3.16, 10.1], [2.99, 6.31, 11.23], [4.48, 3.15, 11.33], [4.48, 5.07, 11.3], [4.48, 1.24, 11.29], [2.99, 3.16, 12.51], [2.99, 0.0, 13.2], [2.99, 3.16, 14.44], [4.48, 0.0, 14.44], [4.48, 1.93, 14.44], [4.48, 4.39, 14.44], [2.99, 0.0, 15.67], [2.99, 3.16, 16.36], [2.99, 0.0, 17.59], [4.48, 3.16, 17.59], [4.48, 5.08, 17.59], [4.48, 1.23, 17.59], [2.99, 3.16, 18.83], [2.99, 0.0, 19.52], [3.01, 3.19, 20.77], [4.5, 6.32, 20.73], [4.47, 1.92, 20.77], [4.49, 4.4, 20.71], [3.0, 6.18, 21.87], [3.07, 3.27, 22.78], [2.99, 6.06, 23.67], [4.57, 3.08, 24.2], [4.5, 5.03, 24.06], [4.22, 1.16, 23.97], [2.55, 3.09, 25.41], [1.66, 0.05, 45.08], [2.67, 3.21, 45.08], [4.35, 3.21, 43.82], [5.95, 0.05, 43.82], [2.84, 0.05, 44.02], [1.48, 3.21, 44.02], [4.01, 1.2, 44.03], [0.31, 2.06, 44.03], [4.02, 5.22, 44.02], [0.31, 4.36, 44.02], [2.43, 3.21, 42.66], [1.9, 0.05, 42.66], [4.8, 3.21, 41.81], [5.5, 0.06, 41.81], [1.46, 0.05, 40.6], [2.86, 3.21, 40.6], [5.86, 3.21, 40.58], [4.44, 0.05, 40.58], [0.98, 4.39, 40.58], [3.35, 5.19, 40.58], [0.98, 2.03, 40.58], [3.35, 1.23, 40.58], [5.49, 0.05, 39.36], [4.81, 3.21, 39.36], [1.83, 0.05, 38.51], [2.5, 3.21, 38.51], [4.42, 3.21, 37.28], [5.88, 0.05, 37.28], [2.88, 0.05, 37.28], [1.45, 3.21, 37.28], [3.99, 1.22, 37.28], [0.34, 2.05, 37.28], [3.98, 5.2, 37.28], [0.34, 4.38, 37.28], [2.5, 3.21, 36.06], [1.83, 0.05, 36.06], [4.81, 3.21, 35.2], [5.49, 0.05, 35.2], [1.44, 0.05, 33.98], [2.89, 3.21, 33.98], [5.86, 3.21, 33.98], [4.44, 0.05, 33.98], [1.0, 4.38, 33.98], [3.33, 5.2, 33.98], [1.0, 2.04, 33.98], [3.33, 1.22, 33.98], [5.49, 0.05, 32.75], [4.81, 3.21, 32.76], [1.83, 0.05, 31.9], [2.5, 3.21, 31.9], [4.44, 3.21, 30.66], [5.86, 0.05, 30.68], [2.88, 0.05, 30.7], [1.46, 3.21, 30.67], [3.98, 1.23, 30.68], [0.36, 2.03, 30.67], [3.98, 5.2, 30.69], [0.36, 4.39, 30.68], [2.52, 3.22, 29.45], [1.84, 0.05, 29.46], [4.87, 3.23, 28.61], [5.45, 0.03, 28.59], [1.46, 0.06, 27.47], [2.95, 3.22, 27.34], [5.89, 3.22, 27.34], [4.51, 0.06, 27.25], [1.05, 4.39, 27.34], [3.33, 5.24, 27.2], [1.03, 2.04, 27.39], [3.36, 1.22, 27.25], [5.7, 0.06, 26.15], [4.76, 3.28, 26.21]], "largest_force_eV_per_A": 0.031}, "notes_on_the_results": {"warnings": ["In the slab of HfSiO₄, the elements' potentials have shifted from the bulk's by amounts that differ by 0.32 eV, and their mean places its edges."]}, "run_times": ["structure search with the learned potential PET-MAD and D3 (144 atoms): 389 s on 16 vCPUs (AMD EPYC).", "r²SCAN+rVV10 potentials and edges of a bulk crystal in our DFT code, 2 runs (6 to 12 atoms): 4 to 7 s each on 16 vCPUs (AMD EPYC).", "HSE06 band edges of a bulk crystal in our DFT code, 2 runs (6 to 12 atoms): 4 to 29 s each on 16 vCPUs (AMD EPYC, Intel Xeon).", "r²SCAN+rVV10 relaxation of a slab in our DFT code, 3 runs (72 to 144 atoms): 21 to 513 s each on 16 vCPUs (AMD EPYC).", "r²SCAN+rVV10 single point of a slab in our DFT code, 3 runs (72 to 144 atoms): 18 to 111 s each on 16 vCPUs (AMD EPYC)."]}